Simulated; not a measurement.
{"formula": "Cu4Ga3AlSe8", "space_group": "P1", "property": "surface energy and band edges", "of": {"face": "(1 -1 0)", "terminations": ["Cu4Ga3Al, with 8 Se at 0.81 Å beneath it as cut", "8 Se, with Cu4Ga3Al at 0.81 Å beneath it as cut"]}, "method": {"name": "r²SCAN on a slab", "program": "dft"}, "notes": ["The cut breaks 3.7 Cu–Se (2.40 to 2.42 Å), 2.8 Ga–Se (2.43 Å) and 0.9 Al–Se (2.41 Å) bonds per nm², for the two new faces together.", "The slab's two sides differ, so its energy and stress are their means, and any pair of numbers is in the order of the terminations.", "The slab is bare and stoichiometric. A learned potential (PET-OMat) chose its cut.", "The remaining notes are on the crystal's structure and ground state.", "r²SCAN puts Cu's and Ag's filled d levels too high, so such a compound's gap is typically 0.6 to 1.1 eV too narrow, and can close."], "caution": "Some of these results are doubtful; see the notes after them.", "values": {"mean_surface_energy_J_per_m2": null, "ionisation_energy_eV": null, "electron_affinity_eV": null}, "structure": {"cell": {"a": 5.605, "b": 6.813, "c": 10.452, "alpha": 89.42, "beta": 74.45, "gamma": 65.71}, "sites": [["Cu", "1a", 0, 0, 0], ["Cu", "1a", 0.1232, 0.1251, 0.6245], ["Cu", "1a", 0.4986, 0.4992, 0.4999], ["Cu", "1a", 0.6257, 0.624, 0.1252], ["Ga", "1a", 0.3736, 0.3749, 0.8749], ["Ga", "1a", 0.7487, 0.7499, 0.7501], ["Ga", "1a", 0.8751, 0.8743, 0.3748], ["Al", "1a", 0.2499, 0.2493, 0.2497], ["Se", "1a", 0.0655, 0.812, 0.5624], ["Se", "1a", 0.1893, 0.9377, 0.1865], ["Se", "1a", 0.3076, 0.0626, 0.812], ["Se", "1a", 0.435, 0.1882, 0.4369], ["Se", "1a", 0.5621, 0.3117, 0.0637], ["Se", "1a", 0.688, 0.4356, 0.6857], ["Se", "1a", 0.8131, 0.5594, 0.3124], ["Se", "1a", 0.9346, 0.6895, 0.9395]], "relaxed_in": "r²SCAN", "starting_structure": "a guess, made by putting other elements into another crystal's structure, and relaxing or resizing it with learned potentials", "slab": {"atoms": 96, "thickness_A": 19.3, "surface_cell": {"a": 10.45, "b": 10.45, "gamma": 81.4}}}, "ground_state": {"method": "r²SCAN", "program": "dft", "energy_above_hull_meV_per_atom": 1, "magnetic_order": "none"}, "notes_on_the_results": {"notes": ["As cut, the slab seems to have an electric field inside, from a polar cut or from charge that passes between its sides, and it wasn't relaxed. Another termination of this face needn't have one. Such a field tilts a slab's levels, and makes its energy depend on its thickness. So its figures are unreliable, and none is given as a value."], "on_the_method": {"known_error": "None applies, since it gives no value."}}, "run_times": {"this_property": ["The learned potential PET-OMat, first guess at the structure, which DFT may not use (16 atoms): 9 s on 4 vCPUs (AMD EPYC).", "The learned potential PET-OMat, screening and relaxations of candidate slabs, 5 runs (at most 128 atoms): from 46 s (1 face) to 4.9 min (19 faces) on 16 vCPUs, summing to 8.6 min.", "r²SCAN single point, 27 runs: from 16 s (32 atoms, 9 k-points, cell with vacuum) to 7.8 min (96 atoms, 36 k-points, cell with vacuum) on 16 vCPUs (AMD EPYC), summing to 49 min.", "r²SCAN relaxation in a fixed cell, 8 runs (cell with vacuum): from 40 s (32 atoms, 16 k-points, 5 steps) to 2.9 min (80 atoms, 8 k-points, 5 steps) on 16 vCPUs (AMD EPYC), summing to 13 min.", "r²SCAN single point with band energies, 6 runs: from 15 s (16 atoms, 60 k-points, bands at 1 k-point) to 5.1 min (80 atoms, 15 k-points, bands at 17 k-points, cell with vacuum) on 16 vCPUs (AMD EPYC), summing to 15 min.", "HSE06 single point (16 atoms, 60 k-points): 37 s on 32 vCPUs (AMD EPYC).", "HSE06 single point, 4 runs (cell with vacuum): from 1.7 min (32 atoms, 9 k-points) to 5.0 min (48 atoms, 6 k-points) on 16 vCPUs (AMD EPYC), summing to 13 min.", "Together these used 27 vCPU-hours.", "These runs were for 6 cuts of its faces together."]}}